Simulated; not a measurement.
{"formula": "LiRaBS3", "space_group": "P2_1/c", "property": "orbital make-up of the electronic states", "method": {"name": "r²SCAN, with Löwdin's projections of the states", "program": "our DFT code", "known_error": "In our tests on 61 crystals, our DFT code and VASP agreed within 0.05 eV on a centre and 1 point on a share nine times in ten, but another choice of orbitals often changes a share by 10 to 60% of itself, and typically moves a centre by 0.1 eV, or by 0.3 for an early metal's d and 0.7 for a metal's p."}, "notes": ["Our DFT code projects the states on free atoms' orbitals, made orthogonal by Löwdin's method, and our own script averages over energy, so counts and shares are approximate.", "A shell's centre is the mean energy of the middle 80% of its filled states, over all its element's atoms, and its marks are the means around their 10% and 90% points. Its count includes its share of the bonds, so a formally empty shell has one too.", "Energies are from the valence-band top, and states are counted down to −17 eV. A shell may have gaps between its marks, so its centre is a mean and needn't be a level. Weight in a distant band can pull a mark far out, and the centre too.", "The shares of the highest filled and the lowest empty state are means over any states that are degenerate with them. Those within 0.3 eV can differ, since a flatter band nearby can outweigh that state.", "The rest of the states lies in shells that aren't named, such as most elements' outer s, or in no orbital, as between the atoms. Most metals' empty p shells aren't projected on, so their neighbours' counts and shares take in part of that weight.", "The empty d shell of Ra is projected on for the shares, and not for the counts.", "The d shell of Ra is wide enough to take in part of the neighbours' states, so its weight in the filled states can be too high.", "The values leave out spin–orbit coupling.", "The remaining notes are on the crystal's structure and ground state.", "Nearly all the compounds of Ra from which the hull is built are copies of like elements' compounds, so a missing competing phase is likelier than usual.", "The gap in r²SCAN is typically 20 to 30% too narrow, by our tests."], "structure": {"cell": {"a": 7.733, "b": 8.809, "c": 8.923, "beta": 116.28}, "sites": [["Li", "4e", 0.1117, 0.0756, 0.2048], ["Ra", "4e", 0.3129, 0.6323, 0.1886], ["B", "4e", 0.2245, 0.1599, 0.9194], ["S", "4e", 0.0132, 0.1562, 0.7145], ["S", "4e", 0.2791, 0.5123, 0.5449], ["S", "4e", 0.3763, 0.1724, 0.4851]], "relaxed_in": "r²SCAN", "starting_structure": "a guess, made by putting other elements into another crystal's structure, with its cell estimated from like compounds, by learned potentials and a fit to DFT's volumes"}, "values": {"filled_shells": {"B 2p": {"electrons_per_atom": 2.3, "centre_eV": null, "lower_mark_eV": null, "upper_mark_eV": -2.8}, "S 3p": {"electrons_per_atom": 4.9, "centre_eV": -2.14, "lower_mark_eV": -4.9, "upper_mark_eV": -0.7}}, "shares_within_0.3_eV_of_the_valence_band_top_percent": {"S 3p": 94, "Ra 6d": 4, "the rest": 2}, "shares_within_0.3_eV_of_the_conduction_band_bottom_percent": {"B 2p": 42, "Ra 6d": 30, "S 3p": 17, "the rest": 12}, "shares_of_the_highest_filled_state_percent": {"S 3p": 96, "Ra 6d": 3, "the rest": 1}, "shares_of_the_lowest_empty_state_percent": {"B 2p": 39, "Ra 6d": 36, "S 3p": 15, "the rest": 11}}, "ground_state": {"method": "r²SCAN", "program": "our DFT code", "energy_above_hull_meV_per_atom": 0, "magnetic_order": "none"}, "notes_on_the_results": {"notes": ["Part of B 2p lies far down, among the s bands, which pull its lower mark down to −12.4 eV, and can pull its centre too, which comes out at −6.39 eV, so neither is given as a value."]}, "run_times": {"this_property": ["Our DFT code, r²SCAN single point with density of states, 2 runs (24 atoms, 36 k-points, 392-point k-mesh for the density of states): 84 s to 1.7 min each on 16 vCPUs (Intel Xeon).", "Of these, the runs added for the analysis of the shells (methods run: r²SCAN) used 27 vCPU-minutes.", "Of these, the runs added for the analysis of the band edges (methods run: r²SCAN) used 22 vCPU-minutes.", "A calculation may also rest on runs that weren't added for it."]}}